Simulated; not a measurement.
{"formula": "La8SiBi3Te4", "space_group": "R-3m", "property": "plasma frequency and Fermi velocity", "method": {"name": "r²SCAN+rVV10", "program": "The DFT code and BoltzTraP2 26.3.1", "known_error": "In our tests on 28 metals, its plasma frequencies missed the measured ones by 13% in the median and were mostly too high, most of all in the magnets Fe and FeSn, at 1.7 and 2.6 times the measured."}, "notes": ["BoltzTraP2 interpolated the bands from 288 irreducible k-points. The sums over the Fermi surface are at 300 K, without spin–orbit coupling. The plasma frequency is Drude's, unscreened. All electrons are taken to have one mean free path λ, which isn't calculated. Correlations that make electrons heavier are left out."], "structure": {"cell": {"a": 9.211, "c": 22.508}, "sites": [["La", "6c", 0, 0, 0.2509], ["La", "18h", 0.1593, 0.8407, 0.079], ["Si", "3a", 0, 0, 0], ["Bi", "9e", 0.5, 0, 0], ["Te", "3b", 0, 0, 0.5], ["Te", "9d", 0.5, 0, 0.5]], "relaxed_in": "r²SCAN+rVV10", "starting_structure": "a guess, made by putting other elements into a known structure and scaling its cell"}, "values": {"plasma_frequency_eV": 3.39, "rms_fermi_velocity_1e5_m_per_s": 6.11, "resistivity_times_mean_free_path_1e-16_ohm_m2": 26.6, "lowest_plasma_frequency_eV": 3.38, "highest_plasma_frequency_eV": 3.41, "resistivity_times_mean_free_path_along_best_axis_1e-16_ohm_m2": 26.6, "resistivity_times_mean_free_path_along_worst_axis_1e-16_ohm_m2": 26.7}, "ground_state": {"method": "r²SCAN+rVV10", "program": "dft", "energy_above_hull_meV_per_atom": 14, "magnetic_order": "none"}, "notes_on_the_results": {"notes": ["The plasma frequency is 3.38 eV in the ab plane and 3.41 along c, with a root mean square of 3.39. On their own k-mesh, these sums have 0.41 states per eV and atom at the Fermi level.", "The resistivity times λ is 26.7 × 10⁻¹⁶ Ω m² in the ab plane and 26.6 along c, with a harmonic mean of 26.6."]}, "run_times": {"this_property": ["r²SCAN+rVV10 single point with band energies, 7 runs (16 atoms, 108 k-points): from 11 s (bands at 19 k-points) to 2.4 min (bands at 320 k-points) on 16 vCPUs, summing to 10 min.", "BoltzTraP2, band interpolation and Boltzmann transport, 4 runs (16 atoms): from 3 s (4 bands, 19 irreducible k-points) to 4 s (6 bands, 288 irreducible k-points) on 4 vCPUs (AMD EPYC), summing to 13 s.", "Together these used 2.7 vCPU-hours."]}}